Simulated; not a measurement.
{"material": "Pm-3m FeCo(110) on I4mm Pb₂ZrTiO₆(100) [perovskite (110)]", "family": "metals on semiconductors and insulators", "design": {"substrate": "Pb2ZrTiO6", "film": "FeCo", "fit": 1}, "method": "One abrupt interface between two stoichiometric slabs in vacuum, at 0 K, with the film strained to the substrate. Indices are on the axes of each space group's standard setting. Each crystal was relaxed beforehand in r²SCAN+rVV10 in VASP. The learned potential PET-MAD ranked its faces and endings, and with D3 chose the arrangement, and but for magnetic metals and some other magnets set the film's thinning and inner displacements and each slab's far face, which DFT holds as they are. r²SCAN+rVV10 in our DFT code (PAW, 480 eV, dipole correction) relaxed up to 6 Å on each side of the interface, and the same atoms of each slab alone, for up to three pairs of endings. The values are those of the pair with the highest work of separation less the cost of its two cuts, which is the potential's less what the bare slabs gain in DFT. That pair's bare substrate is then looked up in a table, made once beforehand, of the slabs that this library's calculations relaxed for the same cut of that face. The lowest in the same cell and on the same k-mesh is taken, unless one on another mesh, or in a smaller cell that tiles this one, is clearly lower. Any with more paired anions is passed over. The table's slab is run as it stands, in this cell and on this k-mesh, and here it's 0.27 J/m² lower than the search's own. So the work of separation, the substrate's bare levels and the dipole are that slab's. The bare film is the search's own, and may not be its lowest. The field that carries the joined cell's band edges to the interface is still fitted with the search's own slab. Band edges are those of the unstrained bulk crystals in HSE06, plus any spin–orbit shift, lined up by the atoms' potentials in each slab's middle, and followed to the interface along any field there. The spin–orbit shifts of Pb₂ZrTiO₆ are HSE06's own, on that build. They're how far the whole zone's edges move, against the mean potential, when the coupling is turned on.", "check_against_measurements": {"summary": "The barriers were compared with published measurements on 249 pairs, whatever face was measured and with a pair's two barriers related by its measured gap, and were 0.45 eV off for electrons and 0.53 for holes (root mean square), with the largest misses on wide gaps. Their differences between two substrates under one metal beat predicting none, though for electrons only narrowly without the gaps of over 5 eV, but those between two metals on one substrate didn't: they were 0.44 eV off against 0.38, though 70% of those measured at 0.2 eV or more had the right sign. The works were compared with those of 62 pairs, mostly from liquid drops on ceramics or glass and then raised by 28% (the median by which the solid metals' calculated surface energies exceed their liquids' measured surface tensions), and were 0.76 J/m² too high on average, most of all on nitrides, SiC and diamond, and their differences were worse than predicting none (1.04 against 0.54 J/m²). The dipole is unchecked. Where two metals' barriers were calculated to differ by 0.65 eV or more, the measured difference was typically a third of that, so a ranking of metals is the calculation's, and may not hold in real contacts. The 25 electron barriers that were calculated at 0.6 eV or less, with 1.5 eV or more for holes, were 0.5 eV too low on average. About a fifth of the library was added after this comparison: most of its magnets, ordered alloys and semimetals, every crystal of over 24 atoms, and those with Pr, Nd or a noble gas. Eleven electron barriers with those metals, seven of them Cr's, were then 0.77 eV off, or 0.43 without Cr on BN, which was 2.2 eV too low. Three more were stopped unfinished.", "properties": {"electron barrier": {"bar": "missed, with an error in a change of substrate of 0.63 eV, against a bar of 0.40 and 1.31 for predicting no change", "least_change_taken_as_resolved": "0.65 eV"}, "hole barrier": {"bar": "missed, with an error in a change of substrate of 0.80 eV, against a bar of 0.40 and 1.71 for predicting no change", "least_change_taken_as_resolved": "0.8 eV"}}, "failed": {"a barrier's change between two metals on one substrate": "an error of 0.44 eV, against a bar of 0.40 and 0.38 for predicting no change", "work of separation": "an error in a change of 1.04 J/m², against a bar of 0.45 and 0.54 for predicting no change"}}, "known_limit": "Against measurements of liquid metals on crystals with a gap, this method's works of separation did worse than predicting no change. They are those of ideal, clean faces, and can be many times the measured ones, above all on diamond, SiC and nitrides. Our DFT code often warns that a k-mesh, which is shifted off Γ, lacks the crystal's symmetry. For 107 bulk crystals with that warning, the HSE06 gaps were within 0.1 eV of VASP's. Its effect on the slabs is untested.", "warnings": ["Pb₂ZrTiO₆ is a small ordered cell, which stands for a crystal whose mixed atoms are usually disordered. Its gap and band edges may differ from a random one's by a few tenths of an eV.", "Nothing tests how far the two crystals would react in time, or whether this interface could be grown. Other faces, endings or oxygen contents can give very different values."], "caution": "Some of these results are doubtful; see the notes after them.", "substrate": {"formula": "Pb2ZrTiO6", "space_group": "I4mm", "lattice_lengths_A": [5.683, 5.683, 8.287], "face": "(100)", "cells_in_the_ending": 1, "outer_planes_before_relaxing": "O₂, Pb₂ZrTiO₂ at 1.5 Å, O₄ at 2.9 Å (the cut goes through a plane of O₄, and leaves it partly filled, with O₂)", "on_the_relaxed_bare_face": "each element's outermost atom lies at a depth of 0.0 Å for Pb, 0.5 Å for O, 1.9 Å for Zr and 2.3 Å for Ti", "hse06_gap_eV": 3.11, "r2scan_rvv10_gap_without_spin_orbit_coupling_eV": 2.58, "spin_orbit_coupling_included": true, "bare_ionisation_energy_eV": 5.48, "bare_electron_affinity_eV": 2.36}, "film": {"formula": "FeCo", "space_group": "Pm-3m", "lattice_lengths_A": [2.828, 2.828, 2.828], "face": "(110)", "cells_in_the_ending": 1, "outer_planes_before_relaxing": "FeCo, FeCo at 2.0 Å", "on_the_relaxed_bare_face": "each element's outermost atom lies at a depth of 0.0 Å for Fe and 0.1 Å for Co", "note": "The lattice lengths are the unstrained crystal's, and the bare levels the strained film's.", "bare_work_function_eV": 4.97}, "fit": "4 cells of FeCo(110) on 1 of Pb₂ZrTiO₆(100), with [001] along [010], in 47.1 Å² and 118 atoms; the film is strained by +3.6% and +0.5% in the plane and −2.2% along its normal", "values": {"electron_barrier_eV": 0.6, "hole_barrier_eV": 2.52, "work_of_separation_J_per_m2": 1.75, "shortest_distance_across_A": 2.0, "interface_dipole_eV": 2.01}, "standard_errors": {}, "definitions": {"electron_barrier_eV": "The substrate's conduction edge less the Fermi level.", "hole_barrier_eV": "The Fermi level less the substrate's valence edge.", "work_of_separation_J_per_m2": "The energy to part the interface into two relaxed slabs, with the film still strained.", "shortest_distance_across_A": "The shortest distance between an atom of the substrate and one of the film.", "interface_dipole_eV": "How far joining raises the film's levels against the substrate's, from where a common vacuum level puts them."}, "search": ["the learned potential PET-MAD, with D3's dispersion, relaxed 32 placings, and has a work of separation of 2.53 J/m² for this one, against its own bare slabs", "Pb₂ZrTiO₆ ends, before relaxing and in one cell of its face, in O₂, Pb₂ZrTiO₂ at 1.5 Å, O₄ at 2.9 Å (the cut goes through a plane of O₄, and leaves it partly filled, with O₂)", "FeCo ends, before relaxing and in one cell of its face, in FeCo, FeCo at 2.0 Å", "Pb₂ZrTiO₆'s indices are on its ordered cell's axes, and its (100) is the (110) face of its parent perovskite", "the potential has no spin, and was given Cr in place of Fe and Ni in place of Co", "in the search, ferromagnetic FeCo kept its bulk's structure throughout"], "other_endings": [], "bonding": "shortest distance across 2.00 Å (Fe–O, the film's atom first); contacts within 1.17 times their covalent radii and 0.7 Å of both atoms' shortest: Fe–O 8.5 per nm² at 2.00–2.29 Å, Co–O 4.2 per nm² at 2.03–2.15 Å, Co–Pb 2.1 per nm² at 2.70 Å, Fe–Pb 2.1 per nm² at 2.87 Å, Co–Zr 2.1 per nm² at 3.33 Å", "structure": {"cell_A": [[5.683, 0.0, 0.0], [0.0, 8.287, 0.0], [0.0, 0.0, 44.8]], "symbols": "O O Pb Pb Zr Ti O O O O O O Pb Pb Zr Ti O O O O O O Pb Pb Zr Ti O O O O O O Pb Pb Zr Ti O O O O O O Pb Pb Zr Ti O O O O O O Pb Pb Zr Ti O O O O O O Pb Pb Zr Ti O O O O Fe Co Fe Co Fe Co Fe Co Fe Co Fe Co Fe Co Fe Co Fe Co Fe Co Fe Co Fe Co Fe Co Fe Co Fe Co Fe Co Fe Co Fe Co Fe Co Fe Co Fe Co Fe Co Fe Co Fe Co", "substrate_atoms": 70, "positions_from_the_learned_potential_A": [[1.81, 6.65, 7.13], [4.35, 2.4, 7.09], [2.78, 0.2, 8.09], [3.12, 4.22, 7.82], [0.25, 6.49, 8.27], [5.59, 2.33, 8.36], [5.48, 4.53, 8.23], [0.29, 0.46, 8.33], [4.58, 2.46, 9.85], [1.73, 2.71, 9.21], [1.28, 6.54, 9.91], [4.04, 6.8, 9.47], [5.59, 4.3, 11.16], [0.16, 0.11, 11.11], [2.81, 2.4, 10.96], [2.92, 6.5, 10.96], [2.65, 0.43, 10.93], [3.03, 4.66, 11.03], [1.46, 6.78, 12.41], [4.22, 6.78, 12.41], [4.3, 2.64, 12.49], [1.38, 2.64, 12.49], [2.84, 0.07, 13.87], [2.84, 4.21, 13.87], [5.68, 6.49, 13.87], [5.68, 2.36, 13.87], [0.0, 4.54, 13.87], [5.68, 0.53, 13.87], [4.3, 2.64, 15.25], [1.38, 2.64, 15.25], [1.46, 6.78, 15.33], [4.22, 6.78, 15.33], [5.68, 4.21, 16.71], [5.68, 0.07, 16.71], [2.84, 2.35, 16.71], [2.84, 6.51, 16.71], [2.84, 0.39, 16.71], [2.84, 4.67, 16.71], [1.46, 6.78, 18.09], [4.22, 6.78, 18.09], [4.3, 2.64, 18.18], [1.38, 2.64, 18.18], [2.84, 0.07, 19.56], [2.84, 4.21, 19.56], [5.68, 6.49, 19.56], [5.68, 2.36, 19.56], [0.0, 4.54, 19.56], [5.68, 0.53, 19.56], [4.3, 2.64, 20.93], [1.38, 2.64, 20.93], [1.48, 6.73, 21.04], [4.24, 6.77, 21.01], [5.48, 4.34, 22.26], [5.42, 0.13, 22.35], [2.78, 2.36, 22.4], [2.79, 6.49, 22.43], [2.95, 0.4, 22.33], [2.96, 4.66, 22.32], [1.56, 6.63, 23.87], [4.34, 6.71, 23.71], [4.35, 2.61, 23.8], [1.47, 2.61, 23.97], [2.82, 0.5, 25.54], [3.03, 4.39, 25.43], [0.04, 6.51, 25.15], [0.02, 2.37, 25.05], [5.54, 4.52, 25.26], [5.66, 0.53, 25.14], [1.1, 2.58, 26.79], [4.07, 6.72, 26.74], [2.55, 1.08, 37.71], [3.97, 3.15, 37.71], [2.55, 3.15, 35.75], [3.97, 1.08, 35.75], [2.55, 1.08, 33.8], [3.97, 3.15, 33.8], [2.55, 3.15, 31.84], [3.97, 1.08, 31.84], [2.55, 1.08, 29.89], [3.97, 3.15, 29.89], [2.55, 3.15, 27.93], [3.97, 1.08, 27.93], [2.55, 5.23, 37.71], [3.97, 7.3, 37.71], [2.55, 7.3, 35.75], [3.97, 5.23, 35.75], [2.55, 5.23, 33.8], [3.97, 7.3, 33.8], [2.55, 7.3, 31.84], [3.97, 5.23, 31.84], [2.55, 5.23, 29.89], [3.97, 7.3, 29.89], [2.55, 7.3, 27.93], [3.97, 5.23, 27.93], [5.4, 1.08, 37.71], [1.13, 3.15, 37.71], [5.4, 3.15, 35.75], [1.13, 1.08, 35.75], [5.4, 1.08, 33.8], [1.13, 3.15, 33.8], [5.4, 3.15, 31.84], [1.13, 1.08, 31.84], [5.4, 1.08, 29.89], [1.13, 3.15, 29.89], [5.4, 3.15, 27.93], [1.13, 1.08, 27.93], [5.4, 5.23, 37.71], [1.13, 7.3, 37.71], [5.4, 7.3, 35.75], [1.13, 5.23, 35.75], [5.4, 5.23, 33.8], [1.13, 7.3, 33.8], [5.4, 7.3, 31.84], [1.13, 5.23, 31.84], [5.4, 5.23, 29.89], [1.13, 7.3, 29.89], [5.4, 7.3, 27.93], [1.13, 5.23, 27.93]], "relaxed_positions_A": [[1.81, 6.65, 7.13], [4.35, 2.4, 7.09], [2.78, 0.2, 8.09], [3.12, 4.22, 7.82], [0.25, 6.49, 8.27], [5.59, 2.33, 8.36], [5.48, 4.53, 8.23], [0.29, 0.46, 8.33], [4.58, 2.46, 9.85], [1.73, 2.71, 9.21], [1.28, 6.54, 9.91], [4.04, 6.8, 9.47], [5.59, 4.3, 11.16], [0.16, 0.11, 11.11], [2.81, 2.4, 10.96], [2.92, 6.5, 10.96], [2.65, 0.43, 10.93], [3.03, 4.66, 11.03], [1.46, 6.78, 12.41], [4.22, 6.78, 12.41], [4.3, 2.64, 12.49], [1.38, 2.64, 12.49], [2.84, 0.07, 13.87], [2.84, 4.21, 13.87], [5.68, 6.49, 13.87], [5.68, 2.36, 13.87], [0.0, 4.54, 13.87], [5.68, 0.53, 13.87], [4.3, 2.64, 15.25], [1.38, 2.64, 15.25], [1.46, 6.78, 15.33], [4.22, 6.78, 15.33], [5.68, 4.21, 16.71], [5.68, 0.07, 16.71], [2.84, 2.35, 16.71], [2.84, 6.51, 16.71], [2.84, 0.39, 16.71], [2.84, 4.67, 16.71], [1.46, 6.78, 18.09], [4.22, 6.78, 18.09], [4.3, 2.64, 18.18], [1.38, 2.64, 18.18], [2.84, 0.07, 19.56], [2.84, 4.21, 19.56], [5.68, 6.49, 19.56], [5.68, 2.36, 19.56], [0.0, 4.54, 19.56], [5.68, 0.53, 19.56], [4.3, 2.64, 20.93], [1.38, 2.64, 20.93], [1.42, 6.75, 21.09], [4.19, 6.79, 20.95], [5.51, 4.38, 22.3], [5.45, 0.14, 22.33], [2.8, 2.36, 22.38], [2.77, 6.51, 22.44], [2.97, 0.39, 22.37], [2.93, 4.68, 22.29], [1.62, 6.61, 23.94], [4.42, 6.62, 23.6], [4.24, 2.7, 23.9], [1.37, 2.63, 23.86], [2.94, 0.55, 25.7], [3.05, 4.51, 25.38], [-0.01, 6.58, 25.15], [0.04, 2.39, 25.02], [5.56, 4.56, 25.3], [5.53, 0.52, 25.04], [0.86, 2.49, 26.77], [3.96, 6.61, 26.56], [2.3, 1.05, 37.9], [3.72, 3.12, 37.9], [2.3, 3.12, 35.94], [3.72, 1.05, 35.94], [2.3, 1.05, 33.99], [3.72, 3.12, 33.99], [2.3, 3.12, 32.01], [3.72, 1.05, 32.02], [2.28, 1.04, 30.04], [3.71, 3.13, 30.03], [2.34, 3.11, 28.0], [3.72, 1.12, 28.22], [2.3, 5.19, 37.9], [3.72, 7.26, 37.9], [2.3, 7.26, 35.94], [3.72, 5.19, 35.94], [2.3, 5.19, 33.99], [3.72, 7.26, 33.99], [2.29, 7.26, 32.01], [3.72, 5.19, 32.01], [2.29, 5.19, 30.0], [3.72, 7.26, 30.03], [2.28, 7.23, 27.99], [3.72, 5.14, 28.11], [5.14, 1.05, 37.9], [0.88, 3.12, 37.9], [5.14, 3.12, 35.94], [0.88, 1.05, 35.94], [5.14, 1.05, 33.99], [0.88, 3.12, 33.99], [5.14, 3.12, 32.01], [0.88, 1.05, 32.03], [5.16, 1.04, 30.04], [0.87, 3.12, 30.02], [5.1, 3.1, 28.02], [0.89, 0.96, 28.1], [5.14, 5.19, 37.9], [0.88, 7.26, 37.9], [5.14, 7.26, 35.94], [0.88, 5.19, 35.94], [5.14, 5.19, 33.99], [0.88, 7.26, 33.99], [5.14, 7.26, 32.01], [0.88, 5.19, 32.01], [5.14, 5.19, 30.02], [0.88, 7.26, 30.02], [5.12, 7.29, 28.04], [0.86, 5.26, 28.09]], "largest_force_eV_per_A": 0.052}, "notes_on_the_results": {"warnings": ["Pb₂ZrTiO₆'s bare levels, and so the dipole, are those of its partly filled plane, and may be far from a real surface's. So may the line-up, where the crystals hardly bond.", "Alone, the slab of Pb₂ZrTiO₆ has rearranged, moving an atom of O by 2.9 Å. Its bare levels are that slab's, and the work is measured against it.", "The method joins the film to the table's slab again only where under 0.5 J/m² of work is left, so this joined cell is the search's own, and may not be the lowest. A lower one would have a higher work, and could have another line-up and dipole.", "The comparison with measurements had each search's own bare slabs and joined cell, so it doesn't test a work that is found this way.", "The comparison with measurements had no search of the whole zone, and took every spin–orbit shift from r²SCAN, so it doesn't test how the edges of Pb₂ZrTiO₆ are found here."]}, "run_times": ["structure search with the learned potential PET-MAD and D3 (118 atoms): 317 s on 16 vCPUs (AMD EPYC).", "r²SCAN+rVV10 potentials and edges of a bulk crystal in our DFT code (10 atoms): 7 s on 16 vCPUs (AMD EPYC).", "HSE06 band edges of a bulk crystal in our DFT code (10 atoms): 39 s on 16 vCPUs (Intel Xeon).", "r²SCAN+rVV10 relaxation of a slab in our DFT code, 3 runs (48 to 118 atoms): 70 to 2,339 s each on 16 vCPUs (AMD EPYC, Intel Xeon).", "r²SCAN+rVV10 single point of a slab in our DFT code (118 atoms): 453 s on 60 vCPUs (Intel Xeon).", "r²SCAN+rVV10 single point of a slab in our DFT code, 2 runs (48 to 70 atoms): 33 to 60 s each on 16 vCPUs (AMD EPYC).", "r²SCAN+rVV10 single point of the table's slab in our DFT code (70 atoms): 130 s on 16 vCPUs (Intel Xeon).", "HSE06 band edges of Pb₂ZrTiO₆, at listed points and over the zone, in our DFT code (10 atoms): 21 s on 16 vCPUs (AMD EPYC).", "HSE06 band edges of Pb₂ZrTiO₆ over the zone, without and with spin–orbit coupling, each started from r²SCAN, in our DFT code (10 atoms): 351 s on 16 vCPUs (Intel Xeon)."]}